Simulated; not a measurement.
{"series": "Adsorption of CHx on bare C54-TiSi₂(001)", "what_changes": "the number of H", "about": "These values are gathered from the members' own records, and the series may have further members that aren't given here. A pair of members is compared in the methods that have both. The methods disagree on it if two put it in opposite orders, each by more than any stated margin, and it's otherwise too close to tell if one is within that margin. Signs are counted likewise. A percentage is null where the mean size is within the margin. Agreement between methods doesn't show that they're right.", "quantities": [{"quantity": "adsorption energy, in eV", "methods_and_checks": ["Plane-wave PAW DFT, with one adsorbate in a periodic slab's cell. A learned potential proposed the poses, r²SCAN+rVV10 relaxed the best, and the other functionals took its lowest structure, which they relaxed again on metals and left as it was elsewhere, so another form may be lower in them. Each value is for the lowest structure found in which the adsorbate stays whole, counted from the clean slab and the free adsorbate, and is negative for binding. A member that reacted in every start, or in effect in its lowest structure, is missing. Reactions weren't searched for and no barrier was calculated, so a member with no remark on a lower product may be only metastable too. Members can also differ in their cell, as each one's coverage shows, and unlike surfaces in their slab's thickness and in how fully they're ended."], "members": [{"member": "CH2", "note": "0.6 per nm²; C bonded to the surface's Si at 1.94 Å; counted from a metastable form of the clean slab; its class is unchecked against measurements", "r²SCAN+rVV10": -4.54, "rev-vdW-DF2": -4.66, "optB88-vdW": -4.64, "RPBE": -4.08}, {"member": "CH3", "note": "0.6 per nm²; C bonded to the surface's Si at 1.95 Å; counted from a metastable form of the clean slab; its class is unchecked against measurements", "r²SCAN+rVV10": -2.2, "rev-vdW-DF2": -2.31, "optB88-vdW": -2.31, "RPBE": -1.85}, {"member": "CH4", "note": "0.6 per nm²; C partly bonded to the surface's Ti at 2.78 Å; counted from a metastable form of the clean slab; its class is unchecked against measurements", "r²SCAN+rVV10": -0.32, "rev-vdW-DF2": -0.28, "optB88-vdW": -0.31}], "agreement": {"margin": 0.05, "all methods": {"on_each_member's_sign": {"agree": 3, "disagree": 0}, "on_each_pair's_order": {"agree": 3, "disagree": 0}}, "rev-vdW-DF2 against r²SCAN+rVV10": {"on_each_member's_sign": {"agree": 3, "disagree": 0}, "on_each_pair's_order": {"agree": 3, "disagree": 0}, "mean_difference": -0.0633, "mean_absolute_difference_as_percent_of_the_mean_size": 3.8, "mean_absolute_difference_in_changes_between_members_as_percent_of_their_mean_size": 3.8}, "optB88-vdW against r²SCAN+rVV10": {"on_each_member's_sign": {"agree": 3, "disagree": 0}, "on_each_pair's_order": {"agree": 3, "disagree": 0}, "mean_difference": -0.0667, "mean_absolute_difference_as_percent_of_the_mean_size": 3.1, "mean_absolute_difference_in_changes_between_members_as_percent_of_their_mean_size": 2.8}, "RPBE against r²SCAN+rVV10": {"on_each_member's_sign": {"agree": 2, "disagree": 0}, "on_each_pair's_order": {"agree": 1, "disagree": 0}, "mean_difference": 0.405, "mean_absolute_difference_as_percent_of_the_mean_size": 12.0, "mean_absolute_difference_in_changes_between_members_as_percent_of_their_mean_size": 4.7}}}]}